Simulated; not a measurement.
{"formula": "AgMgPO4", "space_group": "P-1", "property": "Bader charges", "method": {"name": "r²SCAN, with Bader's analysis of the density", "program": "our DFT code", "known_error": "In our tests on over 100 crystals, our DFT code's and VASP's mean charges of an element differed by 0.01 e in the median, and by about 0.3 e at most, in perchlorates, where our DFT code's match a calculation with all the electrons."}, "notes": ["Sites are numbered by element in the order of the structure's list, and are given only where an element's atoms differ by 0.05 e or more.", "A Bader charge is not an oxidation state: in a salt it's usually smaller, and in an alloy it also counts how the atoms share the space.", "Our own script averages the atoms' charges, and gives any maximum of the density on a bond between two like atoms of a non-metal or metalloid to those atoms.", "The remaining notes are on the crystal's structure and ground state.", "r²SCAN puts Cu's and Ag's filled d levels too high, so such a compound's gap is typically 0.8 to 1.5 eV too narrow, and can close."], "structure": {"cell": {"a": 5.615, "b": 6.528, "c": 9.514, "alpha": 74.58, "beta": 79.01, "gamma": 77.59}, "sites": [["Ag", "2i", 0.1995, 0.4609, 0.2682], ["Ag", "2i", 0.3016, 0.6166, 0.629], ["Mg", "2i", 0.2134, 0.8326, 0.9332], ["Mg", "2i", 0.3277, 0.9271, 0.2878], ["P", "2i", 0.1828, 0.1402, 0.5943], ["P", "2i", 0.3256, 0.2844, 0.9702], ["O", "2i", 0.0814, 0.7263, 0.3883], ["O", "2i", 0.1389, 0.1563, 0.9501], ["O", "2i", 0.1788, 0.9264, 0.7145], ["O", "2i", 0.2397, 0.5253, 0.925], ["O", "2i", 0.2465, 0.0995, 0.4403], ["O", "2i", 0.3741, 0.2605, 0.6206], ["O", "2i", 0.3757, 0.2094, 0.1345], ["O", "2i", 0.4151, 0.7788, 0.1152]], "relaxed_in": "r²SCAN", "starting_structure": "a guess, made by putting other elements into another crystal's structure, and relaxing or resizing it with learned potentials"}, "values": {"mean_charges_e": {"Ag": 0.69, "Mg": 1.78, "P": 3.88, "O": -1.59}, "charges_of_unlike_sites_e": {"O1": -1.54, "O2": -1.63, "O3": -1.57, "O4": -1.59, "O5": -1.58, "O6": -1.55, "O7": -1.59, "O8": -1.62}, "mean_basin_volumes_Å3": {"Ag": 18.1, "Mg": 4.8, "P": 2.7, "O": 13.9}}, "ground_state": {"method": "r²SCAN", "program": "our DFT code", "energy_above_hull_meV_per_atom": 0, "magnetic_order": "none"}, "run_times": {"this_property": ["Our DFT code, r²SCAN single point with Bader charges (28 atoms, 140 k-points): 33 s on 16 vCPUs (AMD EPYC)."]}}